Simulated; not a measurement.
{"series": "Adsorption of ClF3 on Si(111)", "what_changes": "how the surface is ended", "about": "These values are gathered from the members' own records, and the series may have further members that aren't given here. A pair of members is compared in the methods that have both. The methods disagree on it if two put it in opposite orders, each by more than any stated margin, and it's otherwise too close to tell if one is within that margin. Signs are counted likewise. A percentage is null where the mean size is within the margin. Agreement between methods doesn't show that they're right.", "quantities": [{"quantity": "adsorption energy, in eV", "methods_and_checks": ["Plane-wave PAW DFT, with one adsorbate in a periodic slab's cell. A learned potential proposed the poses, r²SCAN+rVV10 relaxed the best, and the other functionals took its lowest structure, which they relaxed again on metals and left as it was elsewhere, so another form may be lower in them. Each value is for the lowest structure found in which the adsorbate stays whole, counted from the clean slab and the free adsorbate, and is negative for binding. A member that reacted in every start, or in effect in its lowest structure, is missing. Reactions weren't searched for and no barrier was calculated, so a member with no remark on a lower product may be only metastable too. Members can also differ in their cell, as each one's coverage shows, and unlike surfaces in their slab's thickness and in how fully they're ended."], "members": [{"member": "Si(111), with one Cl on each top Si atom", "note": "0.9 per nm²; no bond to the surface; the search also met a lower product of a reaction, at -9.09 eV in r²SCAN+rVV10; its class is unchecked against measurements", "r²SCAN+rVV10": -0.24, "rev-vdW-DF2": -0.2, "RPBE-D3": -0.14, "HSE06-D3": -0.18, "ωB97M-V": -0.19}, {"member": "Si(111), with one H on each top Si atom", "note": "0.9 per nm²; Cl partly bonded to the surface's H at 1.96 Å; the search also met a lower product of a reaction, at -6.10 eV in r²SCAN+rVV10; its class is unchecked against measurements", "r²SCAN+rVV10": -0.34, "rev-vdW-DF2": -0.39, "RPBE-D3": -0.31, "HSE06-D3": -0.19, "ωB97M-V": -0.03}], "agreement": {"margin": 0.05, "all methods": {"on_each_member's_sign": {"agree": 1, "disagree": 0, "too_close_to_tell": 1}, "on_each_pair's_order": {"agree": 0, "disagree": 1}}, "rev-vdW-DF2 against r²SCAN+rVV10": {"on_each_member's_sign": {"agree": 2, "disagree": 0}, "on_each_pair's_order": {"agree": 1, "disagree": 0}, "mean_difference": -0.005, "mean_absolute_difference_as_percent_of_the_mean_size": 15.5, "mean_absolute_difference_in_changes_between_members_as_percent_of_their_mean_size": 90.0}, "RPBE-D3 against r²SCAN+rVV10": {"on_each_member's_sign": {"agree": 2, "disagree": 0}, "on_each_pair's_order": {"agree": 1, "disagree": 0}, "mean_difference": 0.065, "mean_absolute_difference_as_percent_of_the_mean_size": 22.4, "mean_absolute_difference_in_changes_between_members_as_percent_of_their_mean_size": 70.0}, "HSE06-D3 against r²SCAN+rVV10": {"on_each_member's_sign": {"agree": 2, "disagree": 0}, "on_each_pair's_order": {"agree": 0, "disagree": 0, "too_close_to_tell": 1}, "mean_difference": 0.105, "mean_absolute_difference_as_percent_of_the_mean_size": 36.2, "mean_absolute_difference_in_changes_between_members_as_percent_of_their_mean_size": 90.0}, "ωB97M-V against r²SCAN+rVV10": {"on_each_member's_sign": {"agree": 1, "disagree": 0, "too_close_to_tell": 1}, "on_each_pair's_order": {"agree": 0, "disagree": 1}, "mean_difference": 0.18, "mean_absolute_difference_as_percent_of_the_mean_size": 62.1, "mean_absolute_difference_in_changes_between_members_as_percent_of_their_mean_size": 260.0}}}]}